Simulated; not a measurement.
{"series": "Adsorption of H2S and the thiols, RSH, on amorphous Si₂N₂O with 1.7 NH₂, 3.4 OH and 3.4 NH per nm²", "what_changes": "the group R", "about": "These values are gathered from the members' own records, and the series may have further members that aren't given here. A pair of members is compared in the methods that have both. The methods disagree on it if two put it in opposite orders, each by more than any stated margin, and it's otherwise too close to tell if one is within that margin. Signs are counted likewise. A percentage is null where the mean size is within the margin. Agreement between methods doesn't show that they're right.", "quantities": [{"quantity": "adsorption energy, in eV", "methods_and_checks": ["Plane-wave PAW DFT, with one adsorbate in a periodic slab's cell. A learned potential proposed the poses, r²SCAN+rVV10 relaxed the best, and the other functionals took its lowest structure, which they relaxed again on metals and left as it was elsewhere, so another form may be lower in them. Each value is for the lowest structure found in which the adsorbate stays whole, counted from the clean slab and the free adsorbate, and is negative for binding. A member that reacted in every start, or in effect in its lowest structure, is missing. Reactions weren't searched for and no barrier was calculated, so a member with no remark on a lower product may be only metastable too. Members can also differ in their cell, as each one's coverage shows, and unlike surfaces in their slab's thickness and in how fully they're ended."], "members": [{"member": "H2S", "note": "0.8 per nm²; hydrogen-bonded; counted from a metastable form of the clean slab; its class is unchecked against measurements", "r²SCAN+rVV10": -0.41, "rev-vdW-DF2": -0.38, "RPBE-D3": -0.43, "HSE06-D3": -0.46, "ωB97M-V": -0.38}, {"member": "MeSH", "note": "0.8 per nm²; hydrogen-bonded; counted from a metastable form of the clean slab; its class is unchecked against measurements", "r²SCAN+rVV10": -0.55, "rev-vdW-DF2": -0.51, "RPBE-D3": -0.55, "HSE06-D3": -0.6, "ωB97M-V": -0.52}, {"member": "EtSH", "note": "0.8 per nm²; hydrogen-bonded; counted from a metastable form of the clean slab; its class is unchecked against measurements", "r²SCAN+rVV10": -0.55, "rev-vdW-DF2": -0.51, "RPBE-D3": -0.57, "HSE06-D3": -0.63, "ωB97M-V": -0.55}, {"member": "BuSH", "note": "0.8 per nm²; hydrogen-bonded; counted from a metastable form of the clean slab; its class is unchecked against measurements", "r²SCAN+rVV10": -0.72, "rev-vdW-DF2": -0.65, "RPBE-D3": -0.7, "HSE06-D3": -0.78, "ωB97M-V": -0.72}, {"member": "HexSH", "note": "0.8 per nm²; hydrogen-bonded; counted from a metastable form of the clean slab; its class is unchecked against measurements", "r²SCAN+rVV10": -0.81, "rev-vdW-DF2": -0.74, "RPBE-D3": -0.78, "HSE06-D3": -0.9, "ωB97M-V": -0.82}, {"member": "PhSH", "note": "0.8 per nm²; hydrogen-bonded; counted from a metastable form of the clean slab; its class is unchecked against measurements", "r²SCAN+rVV10": -0.76, "rev-vdW-DF2": -0.67, "RPBE-D3": -0.73, "HSE06-D3": -0.88, "ωB97M-V": -0.82}], "agreement": {"margin": 0.05, "all methods": {"on_each_member's_sign": {"agree": 6, "disagree": 0}, "on_each_pair's_order": {"agree": 12, "disagree": 0, "too_close_to_tell": 3}}, "rev-vdW-DF2 against r²SCAN+rVV10": {"on_each_member's_sign": {"agree": 6, "disagree": 0}, "on_each_pair's_order": {"agree": 12, "disagree": 0, "too_close_to_tell": 3}, "mean_difference": 0.0567, "mean_absolute_difference_as_percent_of_the_mean_size": 8.9, "mean_absolute_difference_in_changes_between_members_as_percent_of_their_mean_size": 15.0}, "RPBE-D3 against r²SCAN+rVV10": {"on_each_member's_sign": {"agree": 6, "disagree": 0}, "on_each_pair's_order": {"agree": 12, "disagree": 0, "too_close_to_tell": 3}, "mean_difference": 0.00667, "mean_absolute_difference_as_percent_of_the_mean_size": 3.2, "mean_absolute_difference_in_changes_between_members_as_percent_of_their_mean_size": 15.0}, "HSE06-D3 against r²SCAN+rVV10": {"on_each_member's_sign": {"agree": 6, "disagree": 0}, "on_each_pair's_order": {"agree": 12, "disagree": 0, "too_close_to_tell": 3}, "mean_difference": -0.075, "mean_absolute_difference_as_percent_of_the_mean_size": 11.8, "mean_absolute_difference_in_changes_between_members_as_percent_of_their_mean_size": 17.5}, "ωB97M-V against r²SCAN+rVV10": {"on_each_member's_sign": {"agree": 6, "disagree": 0}, "on_each_pair's_order": {"agree": 12, "disagree": 0, "too_close_to_tell": 3}, "mean_difference": -0.00167, "mean_absolute_difference_as_percent_of_the_mean_size": 3.4, "mean_absolute_difference_in_changes_between_members_as_percent_of_their_mean_size": 20.4}}}]}